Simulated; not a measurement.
{"material": "I4/mmm Mn₃Ga(001) on Pm-3m KNiF₃(100)", "family": "metals on semiconductors and insulators", "design": {"substrate": "KNiF3", "film": "Mn3Ga", "fit": 1}, "method": "One abrupt interface between two stoichiometric slabs in vacuum, at 0 K, with the film strained to the substrate. Indices are on the axes of each space group's standard setting. Each crystal was relaxed beforehand in r²SCAN+rVV10 in VASP. The learned potential PET-MAD ranked its faces and endings, and with D3 chose the arrangement, and but for magnetic metals and some other magnets set the film's thinning and inner displacements and each slab's far face, which DFT holds as they are. r²SCAN+rVV10 in our DFT code (PAW, 480 eV, dipole correction) relaxed up to 6 Å on each side of the interface, and the same atoms of each slab alone, for up to three pairs of endings. The values are those of the pair with the highest work of separation less the cost of its two cuts, which is the potential's less what the bare slabs gain in DFT. Band edges are those of the unstrained bulk crystals in HSE06, plus any spin–orbit shift from r²SCAN in VASP, lined up by the atoms' potentials in each slab's middle, and followed to the interface along any field there.", "check_against_measurements": {"summary": "The barriers were compared with published measurements on 249 pairs, whatever face was measured and with a pair's two barriers related by its measured gap, and were 0.45 eV off for electrons and 0.53 for holes (root mean square), with the largest misses on wide gaps. Their differences between two substrates under one metal beat predicting none, though for electrons only narrowly without the gaps of over 5 eV, but those between two metals on one substrate didn't: they were 0.44 eV off against 0.38, though 70% of those measured at 0.2 eV or more had the right sign. The works were compared with those of 62 pairs, mostly from liquid drops on ceramics or glass and then raised by 28% (the median by which the solid metals' calculated surface energies exceed their liquids' measured surface tensions), and were 0.76 J/m² too high on average, most of all on nitrides, SiC and diamond, and their differences were worse than predicting none (1.04 against 0.54 J/m²). The dipole is unchecked. Where two metals' barriers were calculated to differ by 0.65 eV or more, the measured difference was typically a third of that, so a ranking of metals is the calculation's, and may not hold in real contacts. The 25 electron barriers that were calculated at 0.6 eV or less, with 1.5 eV or more for holes, were 0.5 eV too low on average. About a fifth of the library was added after this comparison: most of its magnets, ordered alloys and semimetals, every crystal of over 24 atoms, and those with Pr, Nd or a noble gas. Eleven electron barriers with those metals, seven of them Cr's, were then 0.77 eV off, or 0.43 without Cr on BN, which was 2.2 eV too low. Three more were stopped unfinished.", "properties": {"electron barrier": {"bar": "missed, with an error in a change of substrate of 0.63 eV, against a bar of 0.40 and 1.31 for predicting no change", "least_change_taken_as_resolved": "0.65 eV"}, "hole barrier": {"bar": "missed, with an error in a change of substrate of 0.80 eV, against a bar of 0.40 and 1.71 for predicting no change", "least_change_taken_as_resolved": "0.8 eV"}}, "failed": {"a barrier's change between two metals on one substrate": "an error of 0.44 eV, against a bar of 0.40 and 0.38 for predicting no change", "work of separation": "an error in a change of 1.04 J/m², against a bar of 0.45 and 0.54 for predicting no change"}}, "known_limit": "Against measurements of liquid metals on crystals with a gap, this method's works of separation did worse than predicting no change. They are those of ideal, clean faces, and can be many times the measured ones, above all on diamond, SiC and nitrides. Our DFT code often warns that a k-mesh, which is shifted off Γ, lacks the crystal's symmetry. For 107 bulk crystals with that warning, the HSE06 gaps were within 0.1 eV of VASP's. Its effect on the slabs is untested.", "warnings": ["r²SCAN often makes a magnetic metal's moments too large, as it may Mn₃Ga's.", "HSE06 can miss a magnet's gap by over 1 eV. It makes those of iron(III)'s and chromium(III)'s oxides too wide, and those of manganese(II)'s compounds too narrow.", "Only one relative direction of the two magnets' spins was tried.", "Nothing tests how far the two crystals would react in time, or whether this interface could be grown. Other faces, endings or oxygen contents can give very different values."], "substrate": {"formula": "KNiF3", "space_group": "Pm-3m", "lattice_lengths_A": [3.974, 3.974, 3.974], "face": "(100)", "cells_in_the_ending": 1, "outer_planes_before_relaxing": "Ni₂F₄, K₂F₂ at 2.0 Å", "on_the_relaxed_bare_face": "each element's outermost atom lies at a depth of 0.0 Å for F, 0.1 Å for Ni and 2.0 Å for K", "space_group_note": "The group is that without the spins. The cell was relaxed in a magnetic order of lower symmetry.", "hse06_gap_eV": 6.24, "r2scan_rvv10_gap_without_spin_orbit_coupling_eV": 3.26, "spin_orbit_coupling_included": false, "bare_ionisation_energy_eV": 7.9, "bare_electron_affinity_eV": 1.66}, "film": {"formula": "Mn3Ga", "space_group": "I4/mmm", "lattice_lengths_A": [3.802, 3.802, 7.279], "face": "(001)", "cells_in_the_ending": 1, "outer_planes_before_relaxing": "Mn₂, MnGa at 1.8 Å", "on_the_relaxed_bare_face": "each element's outermost atom lies at a depth of 0.0 Å for Mn and 1.8 Å for Ga", "note": "The lattice lengths are the unstrained crystal's, and the bare levels the strained film's.", "bare_work_function_eV": 4.15}, "fit": "2 cells of Mn₃Ga(001) on 1 of KNiF₃(100), with [1-10] along [011], in 31.6 Å² and 82 atoms; the film is strained by +4.5% and +4.5% in the plane and −5.0% along its normal", "values": {"electron_barrier_eV": 2.3, "hole_barrier_eV": 3.94, "work_of_separation_J_per_m2": 1.86, "shortest_distance_across_A": 2.14, "interface_dipole_eV": 0.19}, "standard_errors": {}, "definitions": {"electron_barrier_eV": "The substrate's conduction edge less the Fermi level.", "hole_barrier_eV": "The Fermi level less the substrate's valence edge.", "work_of_separation_J_per_m2": "The energy to part the interface into two relaxed slabs, with the film still strained.", "shortest_distance_across_A": "The shortest distance between an atom of the substrate and one of the film.", "interface_dipole_eV": "How far joining raises the film's levels against the substrate's, from where a common vacuum level puts them."}, "search": ["the learned potential PET-MAD, with D3's dispersion, relaxed 32 placings of 4 pairs of endings, and has a work of separation of 1.60 J/m² for this one", "KNiF₃ ends, before relaxing and in one cell of its face, in Ni₂F₄, K₂F₂ at 2.0 Å", "Mn₃Ga ends, before relaxing and in one cell of its face, in Mn₂, MnGa at 1.8 Å", "the potential has no spin, and was given Mg in place of Ni and V in place of Mn", "in the search, magnetic Mn₃Ga kept its bulk's structure throughout"], "other_endings": ["in the same DFT with Mn₃Ga ending in MnGa, Mn₂ at 1.8 Å, which ranks 0.63 J/m² behind: electron barrier 2.56 eV, hole barrier 3.68 eV, dipole +0.04 eV and work of separation 1.22 J/m², with a bare work function of 4.25 eV for Mn₃Ga and Mn–F nearest across (its joined cell's furthest atom, of Mn, moved 0.28 Å)", "in the same DFT with KNiF₃ ending in K₂F₂, Ni₂F₄ at 2.0 Å and Mn₃Ga ending in MnGa, Mn₂ at 1.8 Å, which ranks 1.26 J/m² behind: electron barrier 1.25 eV, hole barrier 5.00 eV, dipole +2.90 eV and work of separation 0.59 J/m², with a bare ionisation energy of 6.35 eV for KNiF₃, a bare work function of 4.25 eV for Mn₃Ga and Mn–F nearest across (its joined cell's furthest atom, of Mn, moved 0.35 Å; less sure, for a field in a slab)"], "bonding": "shortest distance across 2.14 Å (Mn–F, the film's atom first); contacts within 1.17 times their covalent radii and 0.7 Å of both atoms' shortest: Mn–F 12.7 per nm² at 2.14 Å, Mn–Ni 25.3 per nm² at 2.80–2.83 Å", "magnetism": ["bulk KNiF₃ is antiferromagnetic, with 1.7 µB on Ni, which came lowest from 4 collinear starts in VASP's r²SCAN before it was relaxed, by 38 meV for each magnetic atom; longer and non-collinear orders weren't tried, and the real crystal's may differ", "in our DFT code's spheres, which differ from VASP's, its magnetic atoms nearest the interface have 1.4 µB on Ni, against 1.7 µB on Ni at the bare face; inside the slab they have 1.7 µB on Ni", "KNiF₃'s cells are counted as magnetic ones, and its slab's moments needn't cancel", "bulk Mn₃Ga is ferrimagnetic, with 3.7 µB on Mn (opposed) and 2.9 µB on Mn and 2.0 µB for each formula unit, which came lowest from 10 collinear starts in VASP's r²SCAN before it was relaxed, by 82 meV for each magnetic atom; longer and non-collinear orders weren't tried, and the real crystal's may differ", "in our DFT code's spheres, which differ from VASP's, its magnetic atoms nearest the interface have 3.6 µB on Mn, against 4.0 µB on Mn at the bare face; inside the slab they have 3.3 to 3.7 µB on Mn", "with spins started as in the bulk, the joined cell has 26.1 µB, and its parts 26.7"], "moments_of_the_structures_atoms_bohr_magnetons": [0.0, 0.04, 0.0, -0.04, 1.67, -0.0, 0.0, -1.67, 0.0, -0.0, -0.0, 0.0, -0.0, -0.0, 1.67, -0.0, -0.0, -1.67, -0.0, -0.0, -0.0, 0.0, -0.0, -0.0, 1.68, -0.0, -0.0, -1.68, -0.0, -0.0, 0.0, -0.0, 0.0, 0.0, 1.68, 0.0, 0.0, -1.68, 0.0, 0.0, 0.0, -0.02, 0.0, 0.02, 1.44, 0.04, 0.04, -1.35, 0.04, 0.04, -4.02, 0.05, 3.58, 3.58, -3.64, -0.09, 3.29, 3.29, -3.74, -0.1, 3.27, 3.27, -3.79, -0.09, 3.63, 3.63, -4.02, 0.05, 3.58, 3.58, -3.64, -0.09, 3.29, 3.29, -3.74, -0.1, 3.27, 3.27, -3.72, -0.09, 3.63, 3.63], "structure": {"cell_A": [[5.62, 0.0, 0.0], [0.0, 5.62, 0.0], [0.0, 0.0, 46.08]], "symbols": "K F K F Ni F F Ni F F K F K F Ni F F Ni F F K F K F Ni F F Ni F F K F K F Ni F F Ni F F K F K F Ni F F Ni F F Mn Ga Mn Mn Mn Ga Mn Mn Mn Ga Mn Mn Mn Ga Mn Mn Mn Ga Mn Mn Mn Ga Mn Mn Mn Ga Mn Mn Mn Ga Mn Mn", "substrate_atoms": 50, "positions_from_the_learned_potential_A": [[0.0, 2.81, 7.08], [2.81, 2.81, 6.99], [2.81, 0.0, 7.08], [5.62, 0.0, 6.99], [2.81, 2.81, 8.96], [4.21, 1.4, 8.98], [4.21, 4.21, 8.98], [5.62, 0.0, 8.96], [1.4, 4.22, 8.98], [1.4, 1.41, 8.98], [2.81, 0.0, 10.96], [5.62, 0.0, 10.95], [5.62, 2.81, 10.97], [2.81, 2.81, 10.95], [0.0, 0.0, 12.93], [1.4, 4.22, 12.93], [1.4, 1.4, 12.93], [2.81, 2.81, 12.93], [4.22, 1.4, 12.93], [4.22, 4.22, 12.93], [0.0, 2.81, 14.92], [2.81, 2.81, 14.92], [2.81, 0.0, 14.92], [0.0, 0.0, 14.92], [2.81, 2.81, 16.9], [4.22, 1.4, 16.9], [4.22, 4.22, 16.9], [0.0, 0.0, 16.9], [1.4, 4.22, 16.9], [1.4, 1.4, 16.9], [2.81, 0.0, 18.89], [0.0, 0.0, 18.89], [5.62, 2.81, 18.89], [2.81, 2.81, 18.89], [0.0, 5.62, 20.84], [1.41, 4.22, 20.91], [1.41, 1.4, 20.91], [2.81, 2.81, 20.84], [4.22, 1.41, 20.91], [4.22, 4.21, 20.91], [0.0, 2.81, 22.79], [2.81, 2.81, 22.87], [2.81, 0.0, 22.79], [0.0, 5.62, 22.87], [2.81, 2.81, 24.81], [4.21, 1.4, 24.81], [4.22, 4.21, 24.81], [0.0, 5.62, 24.81], [1.4, 4.21, 24.81], [1.41, 1.4, 24.81], [0.0, 2.81, 39.09], [0.0, 5.62, 39.09], [1.41, 1.4, 37.36], [4.22, 1.4, 37.36], [0.0, 5.62, 35.63], [0.0, 2.81, 35.63], [4.22, 1.4, 33.9], [1.41, 1.4, 33.9], [0.0, 2.81, 32.17], [0.0, 5.62, 32.17], [1.41, 1.4, 30.44], [4.22, 1.4, 30.44], [0.0, 5.62, 28.71], [0.0, 2.81, 28.71], [4.22, 1.4, 26.98], [1.41, 1.4, 26.98], [2.81, 5.62, 39.09], [2.81, 2.81, 39.09], [4.22, 4.21, 37.36], [1.41, 4.21, 37.36], [2.81, 2.81, 35.63], [2.81, 5.62, 35.63], [1.41, 4.21, 33.9], [4.22, 4.21, 33.9], [2.81, 5.62, 32.17], [2.81, 2.81, 32.17], [4.22, 4.21, 30.44], [1.41, 4.21, 30.44], [2.81, 2.81, 28.71], [2.81, 5.62, 28.71], [1.41, 4.21, 26.98], [4.22, 4.21, 26.98]], "relaxed_positions_A": [[0.0, 2.81, 7.08], [2.81, 2.81, 6.99], [2.81, 0.0, 7.08], [5.62, 0.0, 6.99], [2.81, 2.81, 8.96], [4.21, 1.4, 8.98], [4.21, 4.21, 8.98], [5.62, 0.0, 8.96], [1.4, 4.22, 8.98], [1.4, 1.41, 8.98], [2.81, 0.0, 10.96], [5.62, 0.0, 10.95], [5.62, 2.81, 10.97], [2.81, 2.81, 10.95], [0.0, 0.0, 12.93], [1.4, 4.22, 12.93], [1.4, 1.4, 12.93], [2.81, 2.81, 12.93], [4.22, 1.4, 12.93], [4.22, 4.22, 12.93], [0.0, 2.81, 14.92], [2.81, 2.81, 14.92], [2.81, 0.0, 14.92], [0.0, 0.0, 14.92], [2.81, 2.81, 16.9], [4.22, 1.4, 16.9], [4.22, 4.22, 16.9], [0.0, 0.0, 16.9], [1.4, 4.22, 16.9], [1.4, 1.4, 16.9], [2.81, 0.0, 18.89], [0.0, 0.0, 18.89], [5.62, 2.81, 18.89], [2.81, 2.81, 18.89], [0.0, 5.62, 20.88], [1.41, 4.21, 20.87], [1.41, 1.41, 20.87], [2.81, 2.81, 20.88], [4.22, 1.41, 20.87], [4.22, 4.21, 20.87], [0.0, 2.81, 22.82], [2.81, 2.81, 22.87], [2.81, -0.0, 22.82], [0.0, 5.62, 22.87], [2.81, 2.81, 24.96], [4.22, 1.4, 24.82], [4.22, 4.21, 24.82], [0.0, 5.62, 24.96], [1.41, 4.21, 24.82], [1.41, 1.4, 24.82], [0.0, 2.81, 39.15], [0.0, 5.62, 39.15], [1.41, 1.4, 37.42], [4.22, 1.4, 37.42], [0.0, 5.62, 35.69], [0.0, 2.81, 35.69], [4.22, 1.4, 33.96], [1.41, 1.4, 33.96], [0.0, 2.81, 32.23], [0.0, 5.62, 32.23], [1.4, 1.4, 30.48], [4.22, 1.4, 30.48], [0.0, 5.62, 28.72], [0.0, 2.81, 28.74], [4.2, 1.42, 26.96], [1.42, 1.42, 26.96], [2.81, 5.62, 39.15], [2.81, 2.81, 39.15], [4.22, 4.21, 37.42], [1.41, 4.21, 37.42], [2.81, 2.81, 35.69], [2.81, 5.62, 35.69], [1.41, 4.21, 33.96], [4.22, 4.21, 33.96], [2.81, 5.62, 32.23], [2.81, 2.81, 32.23], [4.22, 4.22, 30.48], [1.4, 4.22, 30.48], [2.81, 2.81, 28.77], [2.81, 5.62, 28.74], [1.42, 4.2, 26.96], [4.2, 4.2, 26.96]], "largest_force_eV_per_A": 0.041}, "run_times": ["structure search with the learned potential PET-MAD and D3 (82 atoms): 284 s on 16 vCPUs (AMD EPYC).", "r²SCAN+rVV10 potentials and edges of a bulk crystal in our DFT code (10 atoms): 12 s on 16 vCPUs (Intel Xeon).", "HSE06 band edges of a bulk crystal in our DFT code (10 atoms): 20 s on 16 vCPUs (AMD EPYC).", "r²SCAN+rVV10 relaxation of a slab in our DFT code, 7 runs (32 to 82 atoms): 74 to 3,246 s each on 16 vCPUs (AMD EPYC, Intel Xeon).", "r²SCAN+rVV10 single point of a slab in our DFT code, 3 runs (82 atoms): 295 to 523 s each on 60 vCPUs (Intel Xeon).", "r²SCAN+rVV10 single point of a slab in our DFT code, 4 runs (32 to 50 atoms): 77 to 124 s each on 16 vCPUs (AMD EPYC, Intel Xeon)."]}